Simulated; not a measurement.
{"property": "how strain changes a point defect's energies", "host": "wurtzite GaN", "formula": "GaN", "defect": "Li on a site of Ga paired with Sn on a site of Ga", "symbol": "Li_Ga–Sn_Ga", "method": "Plane-wave PAW DFT, in a supercell of 300 sites with one k-point at Γ, Gaussian smearing of 0.01 eV and no symmetry, at 0 K and without vibrations, dispersion or spin–orbit coupling. Each charge starts from its own lowest site, structure and spin, which a search of many sites, rebonded shapes and random moves had found in r²SCAN and HSE06, without strain and with an older build. HSE06 relaxed the atoms to 0.005 eV/Å without strain, and to 0.01 at each strain of the series. DD-r²SCAN and r²SCAN each moved the atoms again, without strain. Each method has its own lattice and elastic constants, and its cutoff's middle is 510 eV in HSE06, 570 eV in DD-r²SCAN and 570 eV in r²SCAN. DD-r²SCAN is a dielectric-dependent global hybrid on r²SCAN, whose 18.4% of exact exchange is the inverse of r²SCAN's optical permittivity. G₀W₀ gives only the slope of the host's gap, on r²SCAN's orbitals and lattice and among 6×6×2 k-points, and warned that its gap or screening isn't converged. Each relaxed cell was searched for lower electronic states, with an open shell's net spin held. A strained one starts from the unstrained structure and magnetic order, so another form may come lower under strain. Dipoles come from the stress less the perfect supercell's, averaged over the defect's own symmetry. Charged formation energies have Kumagai and Oba's correction, with r²SCAN's static permittivity and its slope in the strain. Their dipoles take the band edge's own slope, in place of the program's estimated offset.", "known_error": "Against measurements, and as a share of their mean size, HSE06 missed the volumes of 12 dopants in Si, Ge, GaAs and diamond by 20% on average, the pressure shifts of 16 levels in Si, Ge, GaAs and InP by 19%, and the traceless dipoles of 6 defects in Si and diamond by 26%, with every clear sign right. Most of those levels' shifts are largely the band's own. No other host was checked, and so no oxide or nitride.", "definitions": "Strain and stress are positive in tension. The conventional cell's a lies along x and its b in the plane of x and y, and tensors are listed as xx, yy, zz, yz, xz and xy. The elastic dipole is minus the formation energy's slope in the strain, with the atoms' chemical potentials fixed. The relaxation volume is that energy's slope in the pressure, where 1 Å³ is 6.24 meV/GPa. It's the crystal's change of volume at a fixed number of sites. An atom's listed neighbours are only its nearest, and may leave out bonds that are over about a tenth longer. A charged defect's values depend on where its electrons go, and have the Fermi level tied to the valence band's top unless they name the conduction band. Where a strain splits either edge, dipoles and slopes take its mean, while the series takes the highest valence state and the lowest conduction one. Under biaxial strain the crystal is a film on the named plane with a free face, and under uniaxial stress a bar along the named direction with free sides, both by linear elasticity. Slopes are for the printed orientation under each equivalent plane or direction. The series takes at each sign the one that lowers the energy most, as if the defect could turn. Each charge is oriented and turned by itself, so the difference of two charges' printed slopes needn't be a level's. The values hold only for the printed form and its copies under the host's symmetry. Any form on an unlike site or along an unlike bond (basal instead of along c, or the reverse) wasn't strained, though it can lie close in energy and have slopes of the other sign.", "notes": ["At the charge +1: Another spin lay close in the search, so the spin is uncertain."], "host_crystal": {"space_group": "P6_3mc", "a_b_c_Å": {"HSE06": [3.185, 3.185, 5.178], "DD-r²SCAN": [3.171, 3.171, 5.157], "r²SCAN": [3.184, 3.184, 5.184]}, "volume_per_atom_Å3": {"HSE06": 11.37, "DD-r²SCAN": 11.23, "r²SCAN": 11.38}, "bulk_modulus_GPa": {"HSE06": 199, "DD-r²SCAN": 209, "r²SCAN": 196}, "elastic_constants_in_HSE06_GPa": {"C11": 368, "C12": 134, "C13": 96, "C33": 402, "C44": 101, "C66": 117}, "band_gap_eV": {"HSE06": 3.22, "DD-r²SCAN": 3.81, "r²SCAN": 2.37}, "gap_under_pressure_meV_per_GPa": {"HSE06": 38.6, "DD-r²SCAN": 37.6, "r²SCAN": 35.7, "G₀W₀": 46.2}, "dipole_to_add_per_unit_charge_for_the_conduction_band_in_HSE06_eV": [5.9, 5.9, 11.2, 0.0, 0.0, 0.0]}, "states": [{"charge": 1, "net_spin_μB": 0, "structure_in_HSE06": {"point_group_within_0.1_Å": "m", "in_words": "One Li has 2 N at 1.94 to 1.96 Å and 2 N at 2.21 Å, and lies on a site of Ga, which in the perfect crystal has 4 neighbours at a mean 1.95 Å. One Sn has 4 N at 2.01 to 2.07 Å, and lies on a site of Ga, which in the perfect crystal has 4 neighbours at a mean 1.95 Å. The largest moments, in μB, are 0.68 on N and -0.68 on N.", "nearest_atoms_Å": ["Li 0.00 -0.86 -1.26", "Sn 0.00 0.86 1.26", "N 0.00 0.97 -1.90", "N 0.00 -1.06 0.68", "N 1.67 1.87 0.66", "N -1.67 1.87 0.66", "N 0.00 0.91 3.34", "N 1.78 -1.96 -1.98", "N -1.78 -1.96 -1.98"]}, "Bader_charges_and_volumes_in_HSE06": "Li +0.88 e and 3.2 Å³; Sn +2.07 e and 12.9 Å³; the perfect host's Ga +1.69 e and 9.1 Å³; the perfect host's N -1.69 e and 13.7 Å³", "elastic_dipole_eV": {"HSE06": [12.2, 13.3, 9.4, -1.1, 0.0, 0.0], "DD-r²SCAN": [12.9, 14.0, 9.8, -1.2, 0.0, 0.0], "r²SCAN": [9.4, 10.1, 8.4, -1.6, 0.0, 0.0]}, "relaxation_volume_Å3": {"HSE06": 9.4, "DD-r²SCAN": 9.4, "r²SCAN": 7.6}, "relaxation_volume_with_the_Fermi_level_at_the_conduction_band_Å3": {"HSE06": 15.5, "DD-r²SCAN": 15.4, "r²SCAN": 13.3}, "slopes_of_the_formation_energy": {"meV_per_%_of_biaxial_strain": {"(0 0 1)": {"HSE06": -209, "DD-r²SCAN": -221, "r²SCAN": -155}}, "meV_per_%_of_strain_under_uniaxial_stress": {"[1 0 0]": {"HSE06": -64, "DD-r²SCAN": -67, "r²SCAN": -47}, "[1 1 0], [0 1 0]": {"HSE06": -75, "DD-r²SCAN": -78, "r²SCAN": -55}}}}, {"charge": 0, "net_spin_μB": 1, "structure_in_HSE06": {"point_group_within_0.04_Å": "1", "in_words": "One Sn has 4 N at 1.99 to 2.08 Å, and lies on a site of Ga, which in the perfect crystal has 4 neighbours at a mean 1.95 Å. One Li has 3 N at 1.94 to 1.99 Å, and lies 0.16 Å from a site of Ga, which in the perfect crystal has 4 neighbours at a mean 1.95 Å. The largest moments, in μB, are 0.70 on N.", "nearest_atoms_Å": ["Sn 0.08 -0.87 1.27", "Li -0.08 0.87 -1.27", "N -1.59 1.90 -1.93", "N 0.08 -0.99 -1.89", "N 0.09 1.04 0.71", "N 1.75 -1.88 0.66", "N -1.59 -1.88 0.66", "N 0.07 -0.92 3.34", "N 1.87 1.96 -1.98"]}, "Bader_charges_and_volumes_in_HSE06": "Sn +2.07 e and 12.8 Å³; Li +0.87 e and 3.0 Å³", "elastic_dipole_eV": {"HSE06": [9.6, 11.1, 8.8, 0.6, 0.3, -1.1], "DD-r²SCAN": [10.1, 11.7, 9.2, 0.7, 0.4, -1.1], "r²SCAN": [7.6, 10.6, 8.5, 0.6, 0.3, -1.4]}, "relaxation_volume_Å3": {"HSE06": 7.9, "DD-r²SCAN": 7.9, "r²SCAN": 7.3}, "slopes_of_the_formation_energy": {"meV_per_%_of_biaxial_strain": {"(0 0 1)": {"HSE06": -165, "DD-r²SCAN": -174, "r²SCAN": -142}}, "meV_per_%_of_strain_under_uniaxial_stress": {"[1 0 0]": {"HSE06": -46, "DD-r²SCAN": -48, "r²SCAN": -28}, "[1 1 0]": {"HSE06": -49, "DD-r²SCAN": -51, "r²SCAN": -42}, "[0 1 0]": {"HSE06": -73, "DD-r²SCAN": -76, "r²SCAN": -74}}}}, {"charge": -1, "net_spin_μB": 0, "structure_in_HSE06": {"point_group_within_0.1_Å": "m", "in_words": "One Sn has 4 N at 1.98 to 2.08 Å, and lies on a site of Ga, which in the perfect crystal has 4 neighbours at a mean 1.95 Å. One Li has 4 N at 2.00 to 2.06 Å, and lies on a site of Ga, which in the perfect crystal has 4 neighbours at a mean 1.95 Å.", "nearest_atoms_Å": ["Sn 0.00 -0.92 1.29", "Li 0.00 0.92 -1.29", "N 0.00 0.99 0.77", "N 1.67 1.84 -1.89", "N -1.67 1.84 -1.89", "N 1.67 -1.93 0.69", "N -1.67 -1.93 0.69", "N 0.00 -1.05 -1.85", "N 0.00 -0.97 3.37"]}, "Bader_charges_and_volumes_in_HSE06": "Sn +2.07 e and 12.8 Å³; Li +0.87 e and 2.9 Å³", "elastic_dipole_eV": {"HSE06": [8.6, 8.8, 8.1, 0.6, 0.0, 0.0], "DD-r²SCAN": [9.0, 9.2, 8.5, 0.7, 0.0, 0.0], "r²SCAN": [8.3, 8.6, 8.1, 0.6, 0.0, 0.0]}, "relaxation_volume_Å3": {"HSE06": 6.8, "DD-r²SCAN": 6.8, "r²SCAN": 6.8}, "relaxation_volume_with_the_Fermi_level_at_the_conduction_band_Å3": {"HSE06": 0.6, "DD-r²SCAN": 0.8, "r²SCAN": 1.1}, "slopes_of_the_formation_energy": {"meV_per_%_of_biaxial_strain": {"(0 0 1)": {"HSE06": -134, "DD-r²SCAN": -141, "r²SCAN": -131}}, "meV_per_%_of_strain_under_uniaxial_stress": {"[1 0 0]": {"HSE06": -44, "DD-r²SCAN": -46, "r²SCAN": -43}, "[1 1 0], [0 1 0]": {"HSE06": -46, "DD-r²SCAN": -48, "r²SCAN": -45}}}}], "levels": [{"transition": "(+1/0)", "notes": ["In r²SCAN it lies outside the gap."], "above_the_valence_band_eV": {"HSE06": 0.3, "DD-r²SCAN": 0.57, "r²SCAN": -0.02}, "growth_of_its_distance_from_the_valence_band_meV_per_GPa": {"HSE06": -9, "DD-r²SCAN": -9, "r²SCAN": -2}, "growth_of_its_distance_from_the_conduction_band_meV_per_GPa": {"HSE06": 48, "DD-r²SCAN": 47, "r²SCAN": 38}}, {"transition": "(0/-1)", "above_the_valence_band_eV": {"HSE06": 0.86, "DD-r²SCAN": 1.12, "r²SCAN": 0.44}, "growth_of_its_distance_from_the_valence_band_meV_per_GPa": {"HSE06": -7, "DD-r²SCAN": -7, "r²SCAN": -3}, "growth_of_its_distance_from_the_conduction_band_meV_per_GPa": {"HSE06": 45, "DD-r²SCAN": 45, "r²SCAN": 39}}], "agreement_of_the_methods": "Each of the defect's volumes and slopes has 3 methods. Of the 19 that aren't close to zero, they agree on every sign, and their range is a median 18% of the largest size. They agree on the order of the charges' volumes.", "series_in_HSE06": {"hydrostatic_pressure": {"volume_change_%": [-1.5, 0.0, 1.5], "pressure_GPa": [3.09, 0.0, -2.88], "band_gap_eV": [3.341, 3.225, 3.11], "charge_+1": {"change_in_formation_energy_meV": [171, 0, -175], "the_same_at_the_conduction_band_meV": [287, 0, -290], "mean_distance_from_Li_to_its_2_nearest_N_Å": [1.934, 1.946, 1.957], "mean_distance_from_Sn_to_its_4_nearest_N_Å": [2.033, 2.041, 2.048]}, "charge_0": {"change_in_formation_energy_meV": [145, 0, -150], "mean_distance_from_Sn_to_its_4_nearest_N_Å": [2.031, 2.039, 2.046], "mean_distance_from_Li_to_its_3_nearest_N_Å": [1.953, 1.969, 1.984]}, "charge_-1": {"change_in_formation_energy_meV": [125, 0, -130], "mean_distance_from_Sn_to_its_4_nearest_N_Å": [2.03, 2.038, 2.045], "mean_distance_from_Li_to_its_4_nearest_N_Å": [2.01, 2.03, 2.05]}, "(+1/0)_above_the_valence_band_eV": [0.278, 0.304, 0.329], "(0/-1)_above_the_valence_band_eV": [0.838, 0.858, 0.878]}, "biaxial_strain_on_(0 0 1)": {"strain_%": [-2.0, -1.0, 0.0, 1.0, 2.0], "stress_GPa": [-9.77, -4.71, 0.0, 4.37, 8.4], "volume_change_per_unit_strain": 1.52, "band_gap_eV": [3.321, 3.282, 3.225, 3.094, 2.944], "rise_of_the_valence_top_beyond_its_mean_slope_meV": [15, 4, 0, 62, 137], "charge_+1": {"change_in_formation_energy_meV": [372, 198, 0, -159, -328], "the_same_at_the_conduction_band_meV": [468, 255, 0, -290, -609], "mean_distance_from_Li_to_its_2_nearest_N_Å": [1.924, 1.935, 1.946, 1.956, 1.968], "mean_distance_from_Sn_to_its_4_nearest_N_Å": [2.022, 2.031, 2.041, 2.05, 2.06]}, "charge_0": {"change_in_formation_energy_meV": [287, 155, 0, -175, -367], "mean_distance_from_Sn_to_its_4_nearest_N_Å": [2.021, 2.03, 2.039, 2.048, 2.057], "mean_distance_from_Li_to_its_3_nearest_N_Å": [1.939, 1.954, 1.969, 1.984, 2.0]}, "charge_-1": {"change_in_formation_energy_meV": [228, 124, 0, -202, -429], "mean_distance_from_Sn_to_its_4_nearest_N_Å": [2.02, 2.029, 2.038, 2.047, 2.056], "mean_distance_from_Li_to_its_4_nearest_N_Å": [1.987, 2.008, 2.03, 2.053, 2.076]}, "(+1/0)_above_the_valence_band_eV": [0.219, 0.26, 0.304, 0.288, 0.265], "(0/-1)_above_the_valence_band_eV": [0.799, 0.827, 0.858, 0.83, 0.795]}, "uniaxial_stress_along_[1 0 0]_unless_another_is_named": {"strain_%": [-1.0, 0.0, 1.0], "stress_GPa": [-3.15, 0.0, 3.02], "volume_change_per_unit_strain": 0.52, "band_gap_eV": [3.206, 3.225, 3.166], "rise_of_the_valence_top_beyond_its_mean_slope_meV": [39, 0, 36], "charge_+1": {"direction": ["[1 0 0]", null, "[1 1 0]"], "change_in_formation_energy_meV": [96, 0, -45], "the_same_at_the_conduction_band_meV": [77, 0, -104], "mean_distance_from_Li_to_its_2_nearest_N_Å": [1.942, 1.946, 1.95], "mean_distance_from_Sn_to_its_4_nearest_N_Å": [2.038, 2.041, 2.044]}, "charge_0": {"direction": ["[1 0 0]", null, "[0 1 0]"], "change_in_formation_energy_meV": [40, 0, -76], "mean_distance_from_Sn_to_its_4_nearest_N_Å": [2.036, 2.039, 2.042], "mean_distance_from_Li_to_its_3_nearest_N_Å": [1.966, 1.969, 1.977]}, "charge_-1": {"direction": ["[1 0 0]", null, "[1 1 0]"], "change_in_formation_energy_meV": [2, 0, -85], "mean_distance_from_Sn_to_its_4_nearest_N_Å": [2.035, 2.038, 2.041], "mean_distance_from_Li_to_its_4_nearest_N_Å": [2.022, 2.03, 2.038]}, "(+1/0)_above_the_valence_band_eV": [0.248, 0.304, 0.273], "(0/-1)_above_the_valence_band_eV": [0.82, 0.858, 0.849]}}, "run_times": ["HSE06 relaxation and search for lower states of the perfect supercell, in the DFT code (300 atoms): 44 s on one H100.", "HSE06 relaxation and search for lower states, in the DFT code, 3 runs (300 atoms): 48 to 59 s each on one H100.", "HSE06 relaxations and searches for lower states under strain of the perfect supercell, in the DFT code, 5 runs (300 atoms): 83 to 145 s each on one H200.", "HSE06 relaxations and searches for lower states under strain, in the DFT code, 3 runs (300 atoms): 333 to 360 s each on one H100.", "DD-r²SCAN relaxation and search for lower states of the perfect supercell, in the DFT code (300 atoms): 58 s on one H200.", "DD-r²SCAN relaxation and search for lower states, in the DFT code, 3 runs (300 atoms): 68 to 84 s each on one H100.", "r²SCAN relaxation and search for lower states of the perfect supercell, in the DFT code (300 atoms): 103 s on 32 vCPUs (AMD EPYC).", "r²SCAN relaxation and search for lower states, in the DFT code, 3 runs (300 atoms): 137 to 638 s each on 32 vCPUs (AMD EPYC 9755)."]}